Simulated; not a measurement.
{"formula": "Pm2P3N7", "space_group": "C2/c", "property": "effective masses", "method": {"name": "r²SCAN without spin–orbit coupling or phonons, as the bare bands' conductivity masses, averaged over each edge's carriers at 300 K", "program": "Our DFT code and BoltzTraP2 26.3.1", "known_error": "We have no test with 4f electrons in the core, and in our tests against HSE06 with spin–orbit coupling, r²SCAN's mean masses were 8% off for the electrons of 12 semiconductors and 13% off for the holes of nine, which were mostly too light."}, "notes": ["A carrier's mass is the harmonic mean over directions.", "The distance to the next band is the least at one k-point, among the states within 0.1 eV of the edge.", "Real 4f levels, which are left out, can lie within the gap, and then take the place of a band edge.", "Coordinates of k are in the reciprocal axes of the conventional cell.", "The remaining notes are on the crystal's structure and ground state.", "Pm is calculated as trivalent, with its 4f electrons held in the core, so their moment and levels are left out. Its PAW file is pslibrary's, regenerated with an added f projector that was set by agreement with VASP.", "The gap in r²SCAN is usually too narrow, but the 4f levels that are left out, above all Pr's and Tb's, can really lie inside a wide gap, and make the real one narrower still."], "structure": {"cell": {"a": 7.777, "b": 10.158, "c": 7.756, "beta": 111.48}, "sites": [["Pm", "8f", 0.2247, 0.0401, 0.4794], ["P", "4e", 0, 0.7427, 0.25], ["P", "8f", 0.1131, 0.2748, 0.1343], ["N", "4e", 0, 0.3502, 0.25], ["N", "8f", 0.0271, 0.3512, 0.9297], ["N", "8f", 0.1054, 0.1197, 0.1354], ["N", "8f", 0.1763, 0.1601, 0.771]], "relaxed_in": "r²SCAN", "starting_structure": "a guess, made by putting other elements into another crystal's structure, and relaxing or resizing it with learned potentials"}, "values": {"electron_mass_mₑ": 1.1, "electron_masses_by_direction_mₑ": {"along b": 0.7, "at 5° from [10−1]": 1.2, "at 5° from [101]": 2.3}, "electron_density_of_states_mass_mₑ": 1.2, "effective_density_of_conduction_states_at_300_K_per_cm3": 3.5e+19, "conduction_bottom_at": "Γ", "distance_to_the_next_conduction_band_eV": 0.03, "hole_mass_mₑ": 1.9, "hole_masses_by_direction_mₑ": {"at 6° from [10−1]": 1.4, "at 6° from [101]": 1.9, "along b": 3.1}, "hole_density_of_states_mass_mₑ": 2.0, "effective_density_of_valence_states_at_300_K_per_cm3": 6.9e+19, "valence_top_at": "zone-boundary point k = (0, 1, 0)", "distance_to_the_next_valence_band_eV": 0.09}, "ground_state": {"method": "r²SCAN", "program": "our DFT code", "energy_above_hull_meV_per_atom": 0, "magnetic_order_without_4f_moments": "none"}, "run_times": {"this_property": ["Our DFT code, r²SCAN single point with band energies, 5 runs (24 atoms, 36 k-points): from 13 s to 34 s (both of those: bands at 320 k-points) on 16 vCPUs, summing to 1.8 min.", "Our DFT code, r²SCAN single point with band energies (24 atoms, 36 k-points, bands at 19 k-points): 23 s on 4 vCPUs (Intel Xeon).", "BoltzTraP2, band interpolation and Boltzmann transport (24 atoms, 5 bands, 598 irreducible k-points): 25 s on 4 vCPUs (Intel Xeon).", "Together these used 32 vCPU-minutes."]}}